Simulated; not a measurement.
{"material": "P6₃/mmc InSe(0001) on I-42d AgInS₂(101)", "family": "junctions of semiconductors and insulators", "design": {"substrate": "AgInS2", "film": "InSe", "fit": 1}, "method": "One abrupt interface between two stoichiometric slabs in vacuum, at 0 K, with the film strained to the substrate. Indices are on the axes of each space group's standard setting. Each crystal was relaxed beforehand in r²SCAN+rVV10 in VASP. The learned potential PET-MAD ranked its faces and endings, and with D3 chose the arrangement, and but for magnetic metals and some other magnets set the film's thinning and inner displacements and each slab's far face, which DFT holds as they are. r²SCAN+rVV10 in our DFT code (PAW, 480 eV, dipole correction) relaxed up to 6 Å on each side of the interface, and the same atoms of each slab alone, for up to three pairs of endings. The values are those of the pair with the highest work of separation less the cost of its two cuts, which is the potential's less what the bare slabs gain in DFT. Band edges are those of the unstrained bulk crystals in HSE06, plus any spin–orbit shift from r²SCAN in VASP, lined up by the atoms' potentials in each slab's middle, and followed to the interface along any field there.", "check_against_measurements": {"summary": "The valence offsets were compared with published measurements on 103 pairs, whatever face was measured, and the conduction offsets on 40, many of them derived from measured gaps. They were 0.91 and 0.93 eV off (root mean square). Half of the valence offsets were within 0.38 eV, but 19 missed by over 1 eV, and the worst by 3.9 eV. Sorted afterwards, those with a face that is said to be made neutral by a partly filled plane, or with a warning of a field, did no better than predicting no change, and those with a gap of over 6 eV were about 1.2 eV off. The work and the dipole are unchecked. About a fifth of the library was added after this comparison: most of its magnets, ordered alloys and semimetals, every crystal of over 24 atoms, and those with Pr, Nd or a noble gas.", "properties": {"valence offset": {"bar": "missed, with a mean error in a change of 0.92 eV, against a bar of 0.35 and 1.76 for predicting no change", "least_change_taken_as_resolved": "0.95 eV"}, "conduction offset": {"bar": "missed, with a mean error in a change of 0.70 eV, against a bar of 0.35 and 1.42 for predicting no change", "least_change_taken_as_resolved": "0.95 eV"}}}, "known_limit": "Our DFT code often warns that a k-mesh, which is shifted off Γ, lacks the crystal's symmetry. For 107 bulk crystals with that warning, the HSE06 gaps were within 0.1 eV of VASP's. Its effect on the slabs is untested.", "warnings": ["Nothing tests how far the two crystals would react in time, or whether this interface could be grown. Other faces, endings or oxygen contents can give very different values."], "substrate": {"formula": "AgInS2", "space_group": "I-42d", "lattice_lengths_A": [5.877, 5.877, 11.228], "face": "(101)", "cells_in_the_ending": 1, "outer_planes_before_relaxing": "Ag, S at 0.7 Å, Ag at 1.3 Å, S at 2.0 Å", "on_the_relaxed_bare_face": "each element's outermost atom lies at a depth of 0.0 Å for S, 0.6 Å for Ag and 2.1 Å for In", "hse06_gap_eV": 1.45, "r2scan_rvv10_gap_without_spin_orbit_coupling_eV": 0.78, "spin_orbit_coupling_included": true, "bare_ionisation_energy_eV": 6.26, "bare_electron_affinity_eV": 4.8}, "film": {"formula": "InSe", "space_group": "P6_3/mmc", "lattice_lengths_A": [4.026, 4.026, 16.911], "face": "(0001)", "cells_in_the_ending": 1, "outer_planes_before_relaxing": "Se, In at 1.3 Å", "on_the_relaxed_bare_face": "each element's outermost atom lies at a depth of 0.0 Å for Se and 1.3 Å for In", "note": "The lattice lengths are the unstrained crystal's, and the bare levels the strained film's.", "hse06_gap_eV": 1.12, "r2scan_rvv10_gap_without_spin_orbit_coupling_eV": 0.81, "spin_orbit_coupling_included": true, "bare_ionisation_energy_eV": 5.68, "bare_electron_affinity_eV": 4.56}, "fit": "8 cells of InSe(0001) on 3 of AgInS₂(101), with [1-100] along [11-1], in 111.7 Å² and 216 atoms; the film is strained by +1.2% and −1.7% in the plane and +0.2% along its normal", "values": {"valence_offset_eV": 0.4, "conduction_offset_eV": 0.07, "work_of_separation_J_per_m2": 0.23, "shortest_distance_across_A": 3.17, "interface_dipole_eV": -0.18, "alignment": "between types I and II, as the two conduction edges are nearly level"}, "standard_errors": {}, "definitions": {"valence_offset_eV": "The film's valence edge less the substrate's.", "conduction_offset_eV": "The film's conduction edge less the substrate's.", "work_of_separation_J_per_m2": "The energy to part the interface into two relaxed slabs, with the film still strained.", "shortest_distance_across_A": "The shortest distance between an atom of the substrate and one of the film.", "interface_dipole_eV": "How far joining raises the film's levels against the substrate's, from where a common vacuum level puts them."}, "search": ["the learned potential PET-MAD, with D3's dispersion, relaxed 32 placings of 2 pairs of endings, and has a work of separation of 0.24 J/m² for this one", "AgInS₂ ends, before relaxing and in one cell of its face, in Ag, S at 0.7 Å, Ag at 1.3 Å, S at 2.0 Å", "InSe ends, before relaxing and in one cell of its face, in Se, In at 1.3 Å"], "other_endings": ["in the same DFT with AgInS₂ ending in S, In at 0.6 Å, S at 1.2 Å, In at 1.9 Å, which ranks 0.03 J/m² behind: valence offset +0.57 eV, conduction offset +0.24 eV, dipole −0.17 eV and work of separation 0.21 J/m², with a bare ionisation energy of 6.42 eV for AgInS₂ and Se–S nearest across (its joined cell's furthest atom, of In, moved 0.76 Å)"], "bonding": "shortest distance across 3.17 Å (Se–Ag, the film's atom first); contacts within 1.17 times their covalent radii and 0.7 Å of both atoms' shortest: none", "structure": {"cell_A": [[-2.938, 6.336, 0.0], [-14.692, -6.336, 0.0], [0.0, 0.0, 64.0]], "symbols": "S In S In S Ag S Ag S In S In S Ag S Ag S In S In S Ag S Ag S In S In S Ag S Ag S In S In S Ag S Ag S In S In S Ag S Ag S In S In S Ag S Ag S In S In S Ag S Ag S In S In S Ag S Ag S In S In S Ag S Ag S In S In S Ag S Ag S In S In S Ag S Ag S In S In S Ag S Ag S In S In S Ag S Ag S In S In S Ag S Ag Se In In Se Se In In Se Se In In Se Se In In Se Se In In Se Se In In Se Se In In Se Se In In Se Se In In Se Se In In Se Se In In Se Se In In Se Se In In Se Se In In Se Se In In Se Se In In Se Se In In Se Se In In Se Se In In Se Se In In Se Se In In Se Se In In Se Se In In Se Se In In Se", "substrate_atoms": 120, "positions_from_the_learned_potential_A": [[-4.53, 4.84, 7.15], [-8.44, 0.31, 8.35], [-7.34, 2.44, 8.05], [-5.87, -2.1, 8.86], [-4.57, -0.1, 9.66], [-6.08, 1.95, 10.17], [-4.31, 3.68, 10.88], [-2.92, -0.75, 11.5], [-7.35, 1.24, 12.25], [-8.82, 3.13, 12.85], [-4.47, -1.28, 13.5], [-5.88, 0.65, 14.15], [-10.28, 2.54, 14.75], [-5.88, 4.5, 15.45], [-7.29, 0.09, 16.1], [-8.82, 2.01, 16.75], [-7.35, 3.96, 17.46], [-5.88, -0.48, 18.05], [-10.34, 1.45, 18.71], [-5.88, 3.37, 19.36], [-4.41, 5.27, 19.95], [-8.82, 0.89, 20.66], [-7.29, 2.81, 21.31], [-5.88, -1.6, 21.96], [-10.28, 0.35, 22.66], [-5.88, 2.25, 23.26], [-4.47, 4.17, 23.91], [-2.94, -0.24, 24.56], [-7.35, 1.66, 25.16], [-8.82, 3.61, 25.86], [-4.35, -0.8, 26.52], [-5.85, 1.14, 27.16], [-10.24, 3.15, 27.92], [-5.93, 4.96, 28.5], [-7.46, 0.64, 29.07], [-8.89, 2.52, 29.91], [-4.52, -1.8, 30.42], [-11.54, 0.54, 30.57], [-9.95, 1.76, 31.95], [-5.73, 3.45, 31.68], [-13.35, -1.5, 7.15], [-2.56, 0.31, 8.35], [-1.46, 2.44, 8.05], [-2.93, 4.23, 8.86], [-16.32, -0.1, 9.66], [-14.89, -4.38, 10.17], [-13.13, -2.66, 10.88], [-14.67, -0.75, 11.5], [-1.47, 1.24, 12.25], [-2.94, 3.13, 12.85], [-16.22, -1.28, 13.5], [-14.69, -5.69, 14.15], [-4.41, 2.54, 14.75], [-14.69, -1.84, 15.45], [-1.41, 0.09, 16.1], [-2.94, 2.01, 16.75], [-16.16, -2.37, 17.46], [-2.94, 5.86, 18.05], [-4.47, 1.45, 18.71], [-14.69, -2.96, 19.36], [-13.22, -1.07, 19.95], [-2.94, 0.89, 20.66], [-1.41, 2.81, 21.31], [-2.94, 4.74, 21.96], [-4.41, 0.35, 22.66], [-14.69, -4.09, 23.26], [-13.28, -2.16, 23.91], [-14.69, -0.24, 24.56], [-1.47, 1.66, 25.16], [-2.94, 3.61, 25.86], [-16.1, -0.8, 26.52], [-14.68, -5.22, 27.16], [-4.41, 3.12, 27.87], [-14.7, -1.36, 28.47], [-1.6, 0.59, 29.05], [-2.99, 2.52, 29.82], [-16.23, -1.84, 30.37], [-5.61, 0.6, 30.66], [-3.96, 1.87, 31.93], [-14.59, -3.09, 31.59], [-7.47, -1.5, 7.15], [-14.32, 0.31, 8.35], [-10.28, -3.89, 8.05], [-11.74, -2.1, 8.86], [-10.44, -0.1, 9.66], [-11.96, 1.95, 10.17], [-7.25, -2.66, 10.88], [-8.8, -0.75, 11.5], [-13.22, 1.24, 12.25], [-11.75, -3.2, 12.85], [-10.34, -1.28, 13.5], [-11.75, 0.65, 14.15], [-13.22, -3.79, 14.75], [-8.82, -1.84, 15.45], [-13.16, 0.09, 16.1], [-11.75, -4.33, 16.75], [-10.28, -2.37, 17.46], [-11.75, -0.48, 18.05], [-13.28, -4.89, 18.71], [-8.82, -2.96, 19.36], [-7.35, -1.07, 19.95], [-14.69, 0.89, 20.66], [-10.22, -3.53, 21.31], [-11.75, -1.6, 21.96], [-16.16, 0.35, 22.66], [-11.75, 2.25, 23.26], [-7.41, -2.16, 23.91], [-8.82, -0.24, 24.56], [-13.22, 1.66, 25.16], [-11.75, -2.73, 25.86], [-10.22, -0.8, 26.52], [-11.63, 1.21, 27.11], [-13.24, -3.24, 27.85], [-8.84, -1.34, 28.49], [-13.34, 0.64, 28.94], [-11.83, -3.83, 29.8], [-10.42, -1.82, 30.35], [-14.43, -5.84, 30.62], [-12.76, -4.58, 31.9], [-8.78, -3.03, 31.59], [-9.09, -0.85, 56.85], [-7.72, 1.01, 55.58], [-7.71, 1.01, 52.78], [-9.08, -0.85, 51.51], [-7.71, 1.02, 48.38], [-9.07, -0.84, 47.11], [-9.07, -0.84, 44.31], [-7.71, 1.02, 43.04], [-9.08, -0.85, 39.91], [-7.72, 1.01, 38.64], [-7.74, 0.98, 35.86], [-9.08, -0.87, 34.51], [-5.41, 0.73, 56.85], [-4.05, 2.59, 55.58], [-4.04, 2.59, 52.78], [-5.4, 0.73, 51.51], [-4.03, 2.6, 48.38], [-5.4, 0.74, 47.11], [-5.4, 0.74, 44.31], [-4.04, 2.6, 43.04], [-5.4, 0.73, 39.91], [-4.04, 2.6, 38.61], [-4.02, 2.59, 35.79], [-5.43, 0.69, 34.62], [-8.72, 3.11, 56.85], [-4.42, -1.37, 55.58], [-4.4, -1.37, 52.78], [-8.71, 3.11, 51.51], [-4.4, -1.36, 48.38], [-8.7, 3.12, 47.11], [-8.71, 3.12, 44.31], [-4.4, -1.36, 43.04], [-8.71, 3.11, 39.91], [-4.4, -1.36, 38.66], [-4.38, -1.37, 35.89], [-8.67, 3.13, 34.62], [-1.74, 2.31, 56.85], [-15.07, -2.16, 55.58], [-15.06, -2.16, 52.78], [-1.73, 2.31, 51.51], [-15.05, -2.15, 48.38], [-1.73, 2.32, 47.11], [-1.73, 2.33, 44.31], [-15.05, -2.15, 43.04], [-1.73, 2.32, 39.91], [-15.06, -2.16, 38.66], [-15.05, -2.17, 35.89], [-1.68, 2.32, 34.55], [-5.05, 4.69, 56.85], [-0.74, 0.22, 55.58], [-0.73, 0.22, 52.78], [-5.04, 4.69, 51.51], [-0.73, 0.23, 48.38], [-5.03, 4.7, 47.11], [-5.03, 4.7, 44.31], [-0.73, 0.23, 43.04], [-5.04, 4.69, 39.91], [-0.74, 0.22, 38.64], [-0.74, 0.2, 35.83], [-5.06, 4.69, 34.51], [-12.76, -2.44, 56.85], [-11.39, -0.58, 55.58], [-11.38, -0.57, 52.78], [-12.75, -2.44, 51.51], [-11.38, -0.56, 48.38], [-12.74, -2.43, 47.11], [-12.75, -2.43, 44.31], [-11.38, -0.56, 43.04], [-12.75, -2.43, 39.91], [-11.38, -0.56, 38.64], [-11.37, -0.55, 35.83], [-12.75, -2.4, 34.59], [-16.07, -0.06, 56.85], [-11.76, -4.54, 55.58], [-11.75, -4.53, 52.78], [-16.05, -0.06, 51.51], [-11.75, -4.53, 48.38], [-16.05, -0.05, 47.11], [-16.05, -0.05, 44.31], [-11.75, -4.52, 43.04], [-16.05, -0.06, 39.91], [-11.75, -4.53, 38.63], [-11.77, -4.54, 35.83], [-16.06, -0.11, 34.6], [-12.39, 1.52, 56.85], [-8.09, -2.95, 55.58], [-8.08, -2.95, 52.78], [-12.38, 1.52, 51.51], [-8.07, -2.94, 48.38], [-12.38, 1.53, 47.11], [-12.38, 1.53, 44.31], [-8.08, -2.94, 43.04], [-12.38, 1.53, 39.91], [-8.08, -2.95, 38.63], [-8.08, -2.94, 35.83], [-12.4, 1.54, 34.56]], "relaxed_positions_A": [[-4.53, 4.84, 7.15], [-8.44, 0.31, 8.35], [-7.34, 2.44, 8.05], [-5.87, -2.1, 8.86], [-4.57, -0.1, 9.66], [-6.08, 1.95, 10.17], [-4.31, 3.68, 10.88], [-2.92, -0.75, 11.5], [-7.35, 1.24, 12.25], [-8.82, 3.13, 12.85], [-4.47, -1.28, 13.5], [-5.88, 0.65, 14.15], [-10.28, 2.54, 14.75], [-5.88, 4.5, 15.45], [-7.29, 0.09, 16.1], [-8.82, 2.01, 16.75], [-7.35, 3.96, 17.46], [-5.88, -0.48, 18.05], [-10.34, 1.45, 18.71], [-5.88, 3.37, 19.36], [-4.41, 5.27, 19.95], [-8.82, 0.89, 20.66], [-7.29, 2.81, 21.31], [-5.88, -1.6, 21.96], [-10.28, 0.35, 22.66], [-5.88, 2.25, 23.26], [-4.47, 4.17, 23.91], [-2.94, -0.24, 24.56], [-7.35, 1.66, 25.16], [-8.82, 3.61, 25.86], [-4.35, -0.8, 26.52], [-5.85, 1.14, 27.16], [-10.24, 3.15, 27.92], [-5.93, 4.96, 28.5], [-7.46, 0.64, 29.07], [-8.89, 2.52, 29.91], [-4.52, -1.8, 30.42], [-11.54, 0.54, 30.57], [-9.95, 1.76, 31.95], [-5.73, 3.45, 31.68], [-13.35, -1.5, 7.15], [-2.56, 0.31, 8.35], [-1.46, 2.44, 8.05], [-2.93, 4.23, 8.86], [-16.32, -0.1, 9.66], [-14.89, -4.38, 10.17], [-13.13, -2.66, 10.88], [-14.67, -0.75, 11.5], [-1.47, 1.24, 12.25], [-2.94, 3.13, 12.85], [-16.22, -1.28, 13.5], [-14.69, -5.69, 14.15], [-4.41, 2.54, 14.75], [-14.69, -1.84, 15.45], [-1.41, 0.09, 16.1], [-2.94, 2.01, 16.75], [-16.16, -2.37, 17.46], [-2.94, 5.86, 18.05], [-4.47, 1.45, 18.71], [-14.69, -2.96, 19.36], [-13.22, -1.07, 19.95], [-2.94, 0.89, 20.66], [-1.41, 2.81, 21.31], [-2.94, 4.74, 21.96], [-4.41, 0.35, 22.66], [-14.69, -4.09, 23.26], [-13.28, -2.16, 23.91], [-14.69, -0.24, 24.56], [-1.47, 1.66, 25.16], [-2.94, 3.61, 25.86], [-16.1, -0.8, 26.52], [-14.68, -5.22, 27.16], [-4.41, 3.12, 27.87], [-14.7, -1.36, 28.47], [-1.6, 0.59, 29.05], [-2.99, 2.52, 29.82], [-16.23, -1.84, 30.37], [-5.61, 0.6, 30.66], [-3.96, 1.87, 31.93], [-14.59, -3.09, 31.59], [-7.47, -1.5, 7.15], [-14.32, 0.31, 8.35], [-10.28, -3.89, 8.05], [-11.74, -2.1, 8.86], [-10.44, -0.1, 9.66], [-11.96, 1.95, 10.17], [-7.25, -2.66, 10.88], [-8.8, -0.75, 11.5], [-13.22, 1.24, 12.25], [-11.75, -3.2, 12.85], [-10.34, -1.28, 13.5], [-11.75, 0.65, 14.15], [-13.22, -3.79, 14.75], [-8.82, -1.84, 15.45], [-13.16, 0.09, 16.1], [-11.75, -4.33, 16.75], [-10.28, -2.37, 17.46], [-11.75, -0.48, 18.05], [-13.28, -4.89, 18.71], [-8.82, -2.96, 19.36], [-7.35, -1.07, 19.95], [-14.69, 0.89, 20.66], [-10.22, -3.53, 21.31], [-11.75, -1.6, 21.96], [-16.16, 0.35, 22.66], [-11.75, 2.25, 23.26], [-7.41, -2.16, 23.91], [-8.82, -0.24, 24.56], [-13.22, 1.66, 25.16], [-11.75, -2.73, 25.86], [-10.22, -0.8, 26.52], [-11.63, 1.21, 27.11], [-13.24, -3.24, 27.85], [-8.84, -1.34, 28.49], [-13.34, 0.64, 28.94], [-11.83, -3.83, 29.8], [-10.42, -1.82, 30.35], [-14.43, -5.84, 30.62], [-12.76, -4.58, 31.9], [-8.78, -3.03, 31.59], [-9.09, -0.85, 56.85], [-7.72, 1.01, 55.58], [-7.71, 1.01, 52.78], [-9.08, -0.85, 51.51], [-7.71, 1.02, 48.38], [-9.07, -0.84, 47.11], [-9.07, -0.84, 44.31], [-7.71, 1.02, 43.04], [-9.08, -0.85, 39.91], [-7.72, 1.01, 38.64], [-7.74, 0.98, 35.86], [-9.08, -0.87, 34.51], [-5.41, 0.73, 56.85], [-4.05, 2.59, 55.58], [-4.04, 2.59, 52.78], [-5.4, 0.73, 51.51], [-4.03, 2.6, 48.38], [-5.4, 0.74, 47.11], [-5.4, 0.74, 44.31], [-4.04, 2.6, 43.04], [-5.4, 0.73, 39.91], [-4.04, 2.6, 38.61], [-4.02, 2.59, 35.79], [-5.43, 0.69, 34.62], [-8.72, 3.11, 56.85], [-4.42, -1.37, 55.58], [-4.4, -1.37, 52.78], [-8.71, 3.11, 51.51], [-4.4, -1.36, 48.38], [-8.7, 3.12, 47.11], [-8.71, 3.12, 44.31], [-4.4, -1.36, 43.04], [-8.71, 3.11, 39.91], [-4.4, -1.36, 38.66], [-4.38, -1.37, 35.89], [-8.67, 3.13, 34.62], [-1.74, 2.31, 56.85], [-15.07, -2.16, 55.58], [-15.06, -2.16, 52.78], [-1.73, 2.31, 51.51], [-15.05, -2.15, 48.38], [-1.73, 2.32, 47.11], [-1.73, 2.33, 44.31], [-15.05, -2.15, 43.04], [-1.73, 2.32, 39.91], [-15.06, -2.16, 38.66], [-15.05, -2.17, 35.89], [-1.68, 2.32, 34.55], [-5.05, 4.69, 56.85], [-0.74, 0.22, 55.58], [-0.73, 0.22, 52.78], [-5.04, 4.69, 51.51], [-0.73, 0.23, 48.38], [-5.03, 4.7, 47.11], [-5.03, 4.7, 44.31], [-0.73, 0.23, 43.04], [-5.04, 4.69, 39.91], [-0.74, 0.22, 38.64], [-0.74, 0.2, 35.83], [-5.06, 4.69, 34.51], [-12.76, -2.44, 56.85], [-11.39, -0.58, 55.58], [-11.38, -0.57, 52.78], [-12.75, -2.44, 51.51], [-11.38, -0.56, 48.38], [-12.74, -2.43, 47.11], [-12.75, -2.43, 44.31], [-11.38, -0.56, 43.04], [-12.75, -2.43, 39.91], [-11.38, -0.56, 38.64], [-11.37, -0.55, 35.83], [-12.75, -2.4, 34.59], [-16.07, -0.06, 56.85], [-11.76, -4.54, 55.58], [-11.75, -4.53, 52.78], [-16.05, -0.06, 51.51], [-11.75, -4.53, 48.38], [-16.05, -0.05, 47.11], [-16.05, -0.05, 44.31], [-11.75, -4.52, 43.04], [-16.05, -0.06, 39.91], [-11.75, -4.53, 38.63], [-11.77, -4.54, 35.83], [-16.06, -0.11, 34.6], [-12.39, 1.52, 56.85], [-8.09, -2.95, 55.58], [-8.08, -2.95, 52.78], [-12.38, 1.52, 51.51], [-8.07, -2.94, 48.38], [-12.38, 1.53, 47.11], [-12.38, 1.53, 44.31], [-8.08, -2.94, 43.04], [-12.38, 1.53, 39.91], [-8.08, -2.95, 38.63], [-8.08, -2.94, 35.83], [-12.4, 1.54, 34.56]], "largest_force_eV_per_A": 0.079}, "run_times": ["structure search with the learned potential PET-MAD and D3 (216 atoms): 407 s on 16 vCPUs (AMD EPYC).", "r²SCAN+rVV10 potentials and edges of a bulk crystal in our DFT code, 2 runs (8 atoms): 7 to 8 s each on 16 vCPUs (AMD EPYC, Intel Xeon).", "HSE06 band edges of a bulk crystal in our DFT code, 2 runs (8 atoms): 14 to 20 s each on 16 vCPUs (AMD EPYC, Intel Xeon).", "r²SCAN+rVV10 relaxation of a slab in our DFT code, 5 runs (96 to 216 atoms): 56 to 836 s each on 16 vCPUs (Intel Xeon).", "r²SCAN+rVV10 single point of a slab in our DFT code, 2 runs (216 atoms): 363 to 669 s each on 60 vCPUs (AMD EPYC, Intel Xeon).", "r²SCAN+rVV10 single point of a slab in our DFT code, 3 runs (96 to 120 atoms): 45 to 134 s each on 16 vCPUs (AMD EPYC)."]}